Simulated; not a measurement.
{"material": "P6/mmm TaB₂(10-12) on P6₃/mmc GaSe(0001)", "family": "metals on semiconductors and insulators", "design": {"substrate": "GaSe P6_3/mmc", "film": "TaB2", "fit": 1}, "method": "One abrupt interface between two stoichiometric slabs in vacuum, at 0 K, with the film strained to the substrate. Indices are on the axes of each space group's standard setting. Each crystal was relaxed beforehand in r²SCAN+rVV10 in VASP. The learned potential PET-MAD ranked its faces and endings, and with D3 chose the arrangement, and but for magnetic metals and some other magnets set the film's thinning and inner displacements and each slab's far face, which DFT holds as they are. r²SCAN+rVV10 in our DFT code (PAW, 480 eV, dipole correction) relaxed up to 6 Å on each side of the interface, and the same atoms of each slab alone, for up to three pairs of endings. The values are those of the pair with the highest work of separation less the cost of its two cuts, which is the potential's less what the bare slabs gain in DFT. Band edges are those of the unstrained bulk crystals in HSE06, plus any spin–orbit shift from r²SCAN in VASP, lined up by the atoms' potentials in each slab's middle, and followed to the interface along any field there.", "check_against_measurements": {"summary": "The barriers were compared with published measurements on 249 pairs, whatever face was measured and with a pair's two barriers related by its measured gap, and were 0.45 eV off for electrons and 0.53 for holes (root mean square), with the largest misses on wide gaps. Their differences between two substrates under one metal beat predicting none, though for electrons only narrowly without the gaps of over 5 eV, but those between two metals on one substrate didn't: they were 0.44 eV off against 0.38, though 70% of those measured at 0.2 eV or more had the right sign. The works were compared with those of 62 pairs, mostly from liquid drops on ceramics or glass and then raised by 28% (the median by which the solid metals' calculated surface energies exceed their liquids' measured surface tensions), and were 0.76 J/m² too high on average, most of all on nitrides, SiC and diamond, and their differences were worse than predicting none (1.04 against 0.54 J/m²). The dipole is unchecked. Where two metals' barriers were calculated to differ by 0.65 eV or more, the measured difference was typically a third of that, so a ranking of metals is the calculation's, and may not hold in real contacts. The 25 electron barriers that were calculated at 0.6 eV or less, with 1.5 eV or more for holes, were 0.5 eV too low on average. About a fifth of the library was added after this comparison: most of its magnets, ordered alloys and semimetals, every crystal of over 24 atoms, and those with Pr, Nd or a noble gas. Eleven electron barriers with those metals, seven of them Cr's, were then 0.77 eV off, or 0.43 without Cr on BN, which was 2.2 eV too low. Three more were stopped unfinished.", "properties": {"electron barrier": {"bar": "missed, with an error in a change of substrate of 0.63 eV, against a bar of 0.40 and 1.31 for predicting no change", "least_change_taken_as_resolved": "0.65 eV"}, "hole barrier": {"bar": "missed, with an error in a change of substrate of 0.80 eV, against a bar of 0.40 and 1.71 for predicting no change", "least_change_taken_as_resolved": "0.8 eV"}}, "failed": {"a barrier's change between two metals on one substrate": "an error of 0.44 eV, against a bar of 0.40 and 0.38 for predicting no change", "work of separation": "an error in a change of 1.04 J/m², against a bar of 0.45 and 0.54 for predicting no change"}}, "known_limit": "Against measurements of liquid metals on crystals with a gap, this method's works of separation did worse than predicting no change. They are those of ideal, clean faces, and can be many times the measured ones, above all on diamond, SiC and nitrides.", "warnings": ["Nothing tests how far the two crystals would react in time, or whether this interface could be grown. Other faces, endings or oxygen contents can give very different values."], "caution": "Some of these results are doubtful; see the notes after them.", "substrate": {"formula": "GaSe", "space_group": "P6_3/mmc", "lattice_lengths_A": [3.757, 3.757, 16.024], "face": "(0001)", "cells_in_the_ending": 1, "outer_planes_before_relaxing": "Se, Ga at 1.2 Å", "on_the_relaxed_bare_face": "each element's outermost atom lies at a depth of 0.0 Å for Se and 1.2 Å for Ga", "hse06_gap_eV": 1.79, "r2scan_rvv10_gap_without_spin_orbit_coupling_eV": 1.41, "spin_orbit_coupling_included": true, "bare_ionisation_energy_eV": 5.44, "bare_electron_affinity_eV": 3.64}, "film": {"formula": "TaB2", "space_group": "P6/mmm", "lattice_lengths_A": [3.082, 3.082, 3.31], "face": "(10-12)", "cells_in_the_ending": 1, "outer_planes_before_relaxing": "Ta, B at 0.5 Å, B at 0.9 Å, Ta at 1.4 Å", "on_the_relaxed_bare_face": "each element's outermost atom lies at a depth of 0.0 Å for B and 0.0 Å for Ta", "note": "The lattice lengths are the unstrained crystal's, and the bare levels the strained film's.", "bare_work_function_eV": 4.22}, "fit": "5 cells of TaB₂(10-12) on 8 of GaSe(0001), with [10-1-1] along [1-100], in 97.8 Å² and 216 atoms; the film is strained by +3.6% and −2.5% in the plane and +0.3% along its normal", "values": {"electron_barrier_eV": 1.06, "hole_barrier_eV": 0.73, "work_of_separation_J_per_m2": 0.98, "shortest_distance_across_A": 2.58, "interface_dipole_eV": -0.48}, "standard_errors": {}, "definitions": {"electron_barrier_eV": "The substrate's conduction edge less the Fermi level.", "hole_barrier_eV": "The Fermi level less the substrate's valence edge.", "work_of_separation_J_per_m2": "The energy to part the interface into two relaxed slabs, with the film still strained.", "shortest_distance_across_A": "The shortest distance between an atom of the substrate and one of the film.", "interface_dipole_eV": "How far joining raises the film's levels against the substrate's, from where a common vacuum level puts them."}, "search": ["the learned potential PET-MAD, with D3's dispersion, relaxed 32 placings of 2 pairs of endings, and has a work of separation of 1.02 J/m² for this one", "GaSe ends, before relaxing and in one cell of its face, in Se, Ga at 1.2 Å", "TaB₂ ends, before relaxing and in one cell of its face, in Ta, B at 0.5 Å, B at 0.9 Å, Ta at 1.4 Å"], "other_endings": ["in the same DFT with TaB₂ ending in B, B at 0.5 Å, Ta at 0.9 Å, B at 1.4 Å, which ranks 0.70 J/m² behind: electron barrier 0.81 eV, hole barrier 0.98 eV, dipole +0.48 eV and work of separation 0.33 J/m², with a bare work function of 4.93 eV for TaB₂ and B–Se nearest across (its joined cell's furthest atom, of B, moved 0.27 Å)"], "bonding": "shortest distance across 2.58 Å (Ta–Se, the film's atom first); contacts within 1.17 times their covalent radii and 0.7 Å of both atoms' shortest: Ta–Se 12.3 per nm² at 2.58–3.11 Å", "structure": {"cell_A": [[0.0, 6.508, 0.0], [-15.03, 0.0, 0.0], [0.0, 0.0, 48.0]], "symbols": "Se Ga Ga Se Se Ga Ga Se Se Ga Ga Se Se Ga Ga Se Se Ga Ga Se Se Ga Ga Se Se Ga Ga Se Se Ga Ga Se Se Ga Ga Se Se Ga Ga Se Se Ga Ga Se Se Ga Ga Se Se Ga Ga Se Se Ga Ga Se Se Ga Ga Se Se Ga Ga Se Se Ga Ga Se Se Ga Ga Se Se Ga Ga Se Se Ga Ga Se Se Ga Ga Se Se Ga Ga Se Se Ga Ga Se Se Ga Ga Se B B Ta B B Ta B B Ta B B Ta B B Ta B B Ta B B Ta B B Ta B B Ta B B Ta B B Ta B B Ta B B Ta B B Ta B B Ta B B Ta B B Ta B B Ta B B Ta B B Ta B B Ta B B Ta B B Ta B B Ta B B Ta B B Ta B B Ta B B Ta B B Ta B B Ta B B Ta B B Ta B B Ta B B Ta B B Ta B B Ta B B Ta B B Ta B B Ta B B Ta", "substrate_atoms": 96, "positions_from_the_learned_potential_A": [[-11.27, 2.17, 7.23], [-9.4, 1.09, 8.39], [-9.39, 1.08, 10.83], [-11.27, 2.17, 11.99], [-9.39, 1.08, 15.25], [-11.27, 2.17, 16.41], [-11.27, 2.17, 18.84], [-9.39, 1.08, 20.0], [-11.27, 2.17, 23.26], [-9.39, 1.08, 24.35], [-9.23, 1.02, 26.78], [-11.11, 2.15, 27.92], [-13.15, 5.43, 7.23], [-11.27, 4.34, 8.39], [-11.27, 4.34, 10.83], [-13.15, 5.42, 11.99], [-11.27, 4.34, 15.25], [-13.15, 5.42, 16.41], [-13.15, 5.42, 18.84], [-11.27, 4.34, 20.0], [-13.15, 5.42, 23.26], [-11.29, 4.37, 24.5], [-11.28, 4.55, 27.11], [-12.86, 5.76, 28.73], [-7.52, 2.17, 7.23], [-5.64, 1.09, 8.39], [-5.64, 1.08, 10.83], [-7.52, 2.17, 11.99], [-5.64, 1.08, 15.25], [-7.52, 2.17, 16.41], [-7.52, 2.17, 18.84], [-5.64, 1.08, 20.0], [-7.52, 2.17, 23.26], [-5.61, 1.08, 24.35], [-5.39, 0.89, 26.78], [-7.28, 2.02, 28.06], [-9.39, 5.43, 7.23], [-7.52, 4.34, 8.39], [-7.51, 4.34, 10.83], [-9.39, 5.42, 11.99], [-7.52, 4.34, 15.25], [-9.39, 5.42, 16.41], [-9.39, 5.42, 18.84], [-7.52, 4.34, 20.0], [-9.39, 5.42, 23.26], [-7.49, 4.35, 24.46], [-7.28, 4.37, 27.02], [-9.13, 5.54, 28.24], [-3.76, 2.17, 7.23], [-1.88, 1.09, 8.39], [-1.88, 1.08, 10.83], [-3.76, 2.17, 11.99], [-1.88, 1.08, 15.25], [-3.76, 2.17, 16.41], [-3.76, 2.17, 18.84], [-1.88, 1.08, 20.0], [-3.76, 2.17, 23.26], [-1.88, 1.1, 24.34], [-1.45, 1.08, 26.68], [-3.46, 1.91, 27.92], [-5.64, 5.43, 7.23], [-3.76, 4.34, 8.39], [-3.76, 4.34, 10.83], [-5.64, 5.42, 11.99], [-3.76, 4.34, 15.25], [-5.64, 5.42, 16.41], [-5.64, 5.42, 18.84], [-3.76, 4.34, 20.0], [-5.64, 5.42, 23.26], [-3.79, 4.31, 24.46], [-3.33, 4.24, 26.88], [-5.3, 5.39, 28.17], [-0.0, 2.17, 7.23], [-13.15, 1.09, 8.39], [-13.15, 1.08, 10.83], [0.0, 2.17, 11.99], [-13.15, 1.08, 15.25], [0.0, 2.17, 16.41], [0.0, 2.17, 18.84], [-13.15, 1.08, 20.0], [0.0, 2.17, 23.26], [-13.17, 1.05, 24.41], [-13.1, 1.02, 26.87], [-14.83, 2.34, 27.93], [-1.88, 5.43, 7.23], [-0.0, 4.34, 8.39], [-15.03, 4.34, 10.83], [-1.88, 5.42, 11.99], [0.0, 4.34, 15.25], [-1.88, 5.42, 16.41], [-1.88, 5.42, 18.84], [0.0, 4.34, 20.0], [-1.88, 5.42, 23.26], [-0.02, 4.35, 24.54], [-1.04, 5.12, 26.68], [-1.17, 5.75, 29.19], [-2.63, 5.3, 40.77], [-1.13, 6.1, 40.51], [-1.13, 3.78, 39.95], [-1.13, 1.22, 39.71], [-14.66, 1.99, 39.29], [-2.64, 6.1, 38.6], [-2.64, 3.58, 38.16], [-1.13, 4.4, 37.71], [-1.13, 1.94, 37.28], [-1.13, 6.0, 36.76], [-14.66, 0.28, 36.31], [-2.64, 4.31, 35.86], [-2.64, 1.84, 35.4], [-1.13, 2.62, 34.93], [-1.13, 0.15, 34.43], [-1.13, 4.19, 33.98], [-14.66, 4.99, 33.51], [-2.64, 2.5, 33.07], [-2.64, 0.08, 32.56], [-1.13, 0.88, 32.12], [-1.14, 4.91, 31.65], [-1.14, 2.57, 31.03], [-14.66, 3.29, 30.85], [-14.66, 0.97, 30.33], [-5.64, 5.3, 40.77], [-4.14, 6.1, 40.51], [-4.14, 3.78, 39.95], [-4.14, 1.22, 39.71], [-2.64, 1.99, 39.29], [-5.64, 6.1, 38.6], [-5.64, 3.58, 38.16], [-4.14, 4.4, 37.71], [-4.14, 1.94, 37.28], [-4.14, 6.0, 36.76], [-2.64, 0.28, 36.31], [-5.64, 4.31, 35.86], [-5.64, 1.84, 35.4], [-4.14, 2.62, 34.94], [-4.14, 0.14, 34.43], [-4.14, 4.19, 33.98], [-2.63, 4.98, 33.52], [-5.65, 2.51, 33.08], [-5.65, 0.08, 32.55], [-4.15, 0.86, 32.14], [-4.16, 4.9, 31.72], [-4.17, 2.58, 31.06], [-2.66, 3.28, 30.85], [-2.69, 0.95, 30.39], [-8.65, 5.3, 40.77], [-7.14, 6.1, 40.51], [-7.14, 3.78, 39.95], [-7.14, 1.22, 39.71], [-5.64, 1.99, 39.29], [-8.65, 6.1, 38.6], [-8.65, 3.58, 38.16], [-7.14, 4.4, 37.71], [-7.14, 1.94, 37.28], [-7.14, 6.0, 36.76], [-5.64, 0.28, 36.31], [-8.65, 4.31, 35.86], [-8.65, 1.84, 35.4], [-7.15, 2.62, 34.94], [-7.15, 0.15, 34.42], [-7.15, 4.19, 33.98], [-5.64, 4.99, 33.53], [-8.65, 2.5, 33.07], [-8.65, 0.08, 32.55], [-7.15, 0.87, 32.11], [-7.15, 4.89, 31.72], [-7.14, 2.54, 31.13], [-5.66, 3.27, 30.82], [-5.65, 0.9, 30.33], [-11.65, 5.3, 40.77], [-10.15, 6.1, 40.51], [-10.15, 3.78, 39.95], [-10.15, 1.22, 39.71], [-8.65, 1.99, 39.29], [-11.65, 6.1, 38.6], [-11.65, 3.58, 38.16], [-10.15, 4.4, 37.71], [-10.15, 1.94, 37.28], [-10.15, 6.0, 36.76], [-8.65, 0.28, 36.31], [-11.65, 4.31, 35.86], [-11.65, 1.84, 35.39], [-10.15, 2.62, 34.93], [-10.15, 0.15, 34.42], [-10.15, 4.19, 33.97], [-8.65, 4.99, 33.53], [-11.65, 2.5, 33.06], [-11.65, 0.08, 32.55], [-10.14, 0.87, 32.11], [-10.13, 4.9, 31.71], [-10.12, 2.57, 31.05], [-8.63, 3.27, 30.83], [-8.62, 0.9, 30.32], [-14.66, 5.3, 40.77], [-13.16, 6.1, 40.51], [-13.16, 3.78, 39.95], [-13.16, 1.22, 39.71], [-11.65, 1.99, 39.29], [-14.66, 6.1, 38.6], [-14.66, 3.58, 38.16], [-13.16, 4.4, 37.71], [-13.16, 1.94, 37.28], [-13.16, 6.0, 36.76], [-11.65, 0.28, 36.31], [-14.66, 4.31, 35.86], [-14.66, 1.84, 35.39], [-13.16, 2.62, 34.92], [-13.16, 0.15, 34.42], [-13.16, 4.2, 33.96], [-11.65, 4.99, 33.52], [-14.66, 2.5, 33.06], [-14.66, 0.08, 32.55], [-13.15, 0.87, 32.11], [-13.14, 4.91, 31.67], [-13.14, 2.6, 31.0], [-11.62, 3.3, 30.84], [-11.63, 0.97, 30.34]], "relaxed_positions_A": [[-11.27, 2.17, 7.23], [-9.4, 1.09, 8.39], [-9.39, 1.08, 10.83], [-11.27, 2.17, 11.99], [-9.39, 1.08, 15.25], [-11.27, 2.17, 16.41], [-11.27, 2.17, 18.84], [-9.39, 1.08, 20.0], [-11.27, 2.17, 23.26], [-9.39, 1.08, 24.36], [-9.26, 1.02, 26.78], [-11.14, 2.16, 27.9], [-13.15, 5.43, 7.23], [-11.27, 4.34, 8.39], [-11.27, 4.34, 10.83], [-13.15, 5.42, 11.99], [-11.27, 4.34, 15.25], [-13.15, 5.42, 16.41], [-13.15, 5.42, 18.84], [-11.27, 4.34, 20.0], [-13.15, 5.42, 23.26], [-11.28, 4.37, 24.48], [-11.23, 4.53, 27.04], [-12.87, 5.76, 28.52], [-7.52, 2.17, 7.23], [-5.64, 1.09, 8.39], [-5.64, 1.08, 10.83], [-7.52, 2.17, 11.99], [-5.64, 1.08, 15.25], [-7.52, 2.17, 16.41], [-7.52, 2.17, 18.84], [-5.64, 1.08, 20.0], [-7.52, 2.17, 23.26], [-5.61, 1.07, 24.37], [-5.42, 0.88, 26.79], [-7.34, 2.0, 28.05], [-9.39, 5.43, 7.23], [-7.52, 4.34, 8.39], [-7.51, 4.34, 10.83], [-9.39, 5.42, 11.99], [-7.52, 4.34, 15.25], [-9.39, 5.42, 16.41], [-9.39, 5.42, 18.84], [-7.52, 4.34, 20.0], [-9.39, 5.42, 23.26], [-7.49, 4.35, 24.46], [-7.3, 4.35, 26.98], [-9.16, 5.52, 28.21], [-3.76, 2.17, 7.23], [-1.88, 1.09, 8.39], [-1.88, 1.08, 10.83], [-3.76, 2.17, 11.99], [-1.88, 1.08, 15.25], [-3.76, 2.17, 16.41], [-3.76, 2.17, 18.84], [-1.88, 1.08, 20.0], [-3.76, 2.17, 23.26], [-1.88, 1.12, 24.35], [-1.45, 0.98, 26.65], [-3.44, 1.85, 27.89], [-5.64, 5.43, 7.23], [-3.76, 4.34, 8.39], [-3.76, 4.34, 10.83], [-5.64, 5.42, 11.99], [-3.76, 4.34, 15.25], [-5.64, 5.42, 16.41], [-5.64, 5.42, 18.84], [-3.76, 4.34, 20.0], [-5.64, 5.42, 23.26], [-3.81, 4.31, 24.46], [-3.33, 4.18, 26.87], [-5.34, 5.37, 28.18], [-0.0, 2.17, 7.23], [-13.15, 1.09, 8.39], [-13.15, 1.08, 10.83], [0.0, 2.17, 11.99], [-13.15, 1.08, 15.25], [0.0, 2.17, 16.41], [0.0, 2.17, 18.84], [-13.15, 1.08, 20.0], [0.0, 2.17, 23.26], [-13.18, 1.05, 24.4], [-13.12, 1.07, 26.83], [-14.89, 2.28, 27.95], [-1.88, 5.43, 7.23], [-0.0, 4.34, 8.39], [-15.03, 4.34, 10.83], [-1.88, 5.42, 11.99], [0.0, 4.34, 15.25], [-1.88, 5.42, 16.41], [-1.88, 5.42, 18.84], [0.0, 4.34, 20.0], [-1.88, 5.42, 23.26], [-0.01, 4.33, 24.53], [-1.05, 5.07, 26.67], [-1.26, 5.63, 29.24], [-2.71, 5.16, 40.81], [-1.21, 5.96, 40.55], [-1.21, 3.64, 39.99], [-1.21, 1.07, 39.75], [-14.74, 1.85, 39.33], [-2.71, 5.96, 38.64], [-2.71, 3.44, 38.2], [-1.21, 4.25, 37.74], [-1.21, 1.79, 37.31], [-1.21, 5.86, 36.8], [-14.74, 0.14, 36.35], [-2.71, 4.17, 35.89], [-2.71, 1.71, 35.43], [-1.2, 2.49, 34.97], [-1.21, 0.0, 34.48], [-1.21, 4.06, 34.02], [-14.74, 4.85, 33.55], [-2.71, 2.37, 33.13], [-2.71, -0.06, 32.59], [-1.2, 0.75, 32.16], [-1.22, 4.77, 31.69], [-1.22, 2.45, 31.05], [-14.74, 3.18, 30.89], [-14.71, 0.9, 30.35], [-5.72, 5.16, 40.81], [-4.21, 5.96, 40.55], [-4.22, 3.64, 39.99], [-4.22, 1.07, 39.75], [-2.71, 1.85, 39.33], [-5.72, 5.96, 38.64], [-5.72, 3.44, 38.2], [-4.22, 4.25, 37.74], [-4.22, 1.79, 37.31], [-4.22, 5.86, 36.8], [-2.71, 0.14, 36.35], [-5.72, 4.17, 35.89], [-5.72, 1.71, 35.43], [-4.21, 2.49, 34.98], [-4.21, 0.02, 34.49], [-4.21, 4.07, 33.99], [-2.71, 4.85, 33.55], [-5.72, 2.36, 33.14], [-5.72, -0.06, 32.59], [-4.22, 0.71, 32.18], [-4.24, 4.74, 31.75], [-4.25, 2.49, 30.96], [-2.73, 3.15, 30.87], [-2.77, 0.85, 30.42], [-8.72, 5.16, 40.81], [-7.22, 5.96, 40.55], [-7.22, 3.64, 39.99], [-7.22, 1.07, 39.75], [-5.72, 1.85, 39.33], [-8.72, 5.96, 38.64], [-8.73, 3.44, 38.2], [-7.22, 4.25, 37.74], [-7.22, 1.79, 37.31], [-7.22, 5.86, 36.8], [-5.72, 0.14, 36.35], [-8.72, 4.17, 35.89], [-8.73, 1.71, 35.43], [-7.22, 2.48, 34.97], [-7.23, 0.01, 34.48], [-7.22, 4.07, 34.0], [-5.72, 4.85, 33.55], [-8.73, 2.36, 33.13], [-8.73, -0.05, 32.58], [-7.22, 0.71, 32.14], [-7.23, 4.74, 31.73], [-7.22, 2.39, 31.16], [-5.75, 3.12, 30.84], [-5.72, 0.75, 30.39], [-11.73, 5.16, 40.81], [-10.23, 5.96, 40.55], [-10.23, 3.64, 39.99], [-10.23, 1.07, 39.75], [-8.72, 1.85, 39.33], [-11.73, 5.96, 38.64], [-11.73, 3.44, 38.2], [-10.23, 4.25, 37.74], [-10.23, 1.79, 37.31], [-10.23, 5.86, 36.8], [-8.73, 0.14, 36.35], [-11.73, 4.17, 35.89], [-11.73, 1.71, 35.42], [-10.24, 2.49, 34.97], [-10.23, 0.01, 34.48], [-10.23, 4.07, 33.99], [-8.72, 4.85, 33.55], [-11.73, 2.36, 33.12], [-11.72, -0.06, 32.58], [-10.23, 0.72, 32.13], [-10.21, 4.76, 31.75], [-10.21, 2.45, 31.02], [-8.7, 3.11, 30.84], [-8.69, 0.77, 30.36], [-14.74, 5.16, 40.81], [-13.23, 5.96, 40.55], [-13.23, 3.64, 39.99], [-13.23, 1.07, 39.75], [-11.73, 1.85, 39.33], [-14.74, 5.96, 38.64], [-14.74, 3.44, 38.2], [-13.23, 4.25, 37.74], [-13.23, 1.79, 37.31], [-13.23, 5.86, 36.8], [-11.73, 0.14, 36.35], [-14.74, 4.17, 35.89], [-14.73, 1.71, 35.43], [-13.23, 2.49, 34.97], [-13.24, 0.02, 34.49], [-13.23, 4.07, 33.98], [-11.73, 4.86, 33.55], [-14.74, 2.36, 33.12], [-14.74, -0.06, 32.58], [-13.23, 0.69, 32.17], [-13.22, 4.75, 31.75], [-13.21, 2.63, 30.69], [-11.7, 3.21, 30.86], [-11.74, 0.9, 30.36]], "largest_force_eV_per_A": 0.073}, "notes_on_the_results": {"warnings": ["The joined cell has rearranged, moving an atom of Se in GaSe by 1.4 Å, and another search could end elsewhere.", "The crystals have begun to react or mix, and the values include that. These atoms have lost at least half of their shortest bonds to their own crystal, and are bonded to the other: 1 Se of GaSe (from Ga to Ta)."]}, "run_times": ["structure search with the learned potential PET-MAD and D3 (216 atoms): 388 s on 16 vCPUs (AMD EPYC).", "r²SCAN+rVV10 potentials and edges of a bulk crystal in our DFT code (8 atoms): 7 s on 16 vCPUs (Intel Xeon).", "HSE06 band edges of a bulk crystal in our DFT code (8 atoms): 7 s on 16 vCPUs (AMD EPYC).", "r²SCAN+rVV10 relaxation of a slab in our DFT code, 5 runs (96 to 216 atoms): 97 to 3,701 s each on 16 vCPUs (AMD EPYC, Intel Xeon).", "r²SCAN+rVV10 single point of a slab in our DFT code, 2 runs (216 atoms): 347 to 356 s each on 60 vCPUs (AMD EPYC).", "r²SCAN+rVV10 single point of a slab in our DFT code, 3 runs (96 to 120 atoms): 73 to 115 s each on 16 vCPUs (AMD EPYC)."]}